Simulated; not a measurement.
{"series": "Thermal ALD on D0₂₃-ZrAl₃(110) with AlI3 and then H2", "what_changes": "the metal's precursor", "about": "These values are gathered from the members' own records, and the series may have further members that aren't given here. A pair of members is compared in the methods that have both. The methods disagree on it if two put it in opposite orders, each by more than any stated margin, and it's otherwise too close to tell if one is within that margin. Signs are counted likewise. A percentage is null where the mean size is within the margin. Agreement between methods doesn't show that they're right.", "quantities": [{"quantity": "the lowest temperature at which one dose of the precursor by itself leaves a C atom a nm² in broken ligands, in K", "methods_and_checks": ["Our own mean-field simulations of thermal ALD on one face of the film, every 25 °C from 50 to 650 °C, with rate constants from plane-wave DFT: rev-vdW-DF2's structures and vibrations, and each functional's single points. Doses are 10 Pa of the precursor for 2 s and 100 Pa of each co-reactant for 10 s. optB88-vdW is close kin to rev-vdW-DF2, and RPBE has no dispersion, which can give a molecule a false barrier to landing. The model has only the film's own surface and buries free carbon only where a quantity says so, so it can miss the decomposition that ends a real window. It assumes that by-products never return, so that an uphill cycle can run, that a dose of Si or B limits itself, and that just one layer of a compound film can react in a cycle, and mixes freely. It also assumes that H and a co-reactant's own species don't crowd the precursor's, though in DFT's layers they do. Many windows rest on that, so a note gives rev-vdW-DF2's value with shared crowding where it differs. Each cycle has its own list of steps, whose choice can change a carbon-bearing precursor's growth hundreds of times, and decide whether there is any. A full layer can jam, since a step's products need their whole size in it, which can give a false lack of growth. Growth can be very sensitive to those sizes: making one residue 7% smaller cut one cycle's a hundredfold, and giving fragments that differ only in H their own sizes, in place of one, moved some onsets by over 200 K, in several functionals alike. Growth counts as the film's where it's near its composition, the precursor doesn't go on depositing with its residues, and no one foreign solid stays favoured, with over one atom a nm² of its foreign elements on the face, through all the doses (in unlimited growth, the precursor's) of the last cycle, or of most of the last ones where they swing. One usually is after some dose, so a real film may be impure. Growth doesn't count as self-limited where a longer dose of the precursor, or of a co-reactant with Al or Zn, was found to raise the deposit steeply, to several layers. All four functionals put every checked deposition from a halide, a carbonyl or RuO4 too far uphill, by about half of its enthalpy's mean size, so a lack of growth, or etching, may be false even where they agree. This model missed our pass mark against published processes (70% of each outcome right, and temperatures within 50 K, better than guessing their median and 75% in order). So did an earlier version, whose cases guided its changes. It ran at its own doses, on flat faces, and is fitted to no case, but wasn't built blind to any. Growth counted, self-limited or not, at any temperature that the paper tried, unless one foreign solid stayed favoured. The figures are rev-vdW-DF2's. Its new cases are too few for a pass. Of 6 processes that grew the metal, it grew it in 3, but all of those are just old cases with one more dose. In 6 that grew an oxide or a nitride, it grew no metal, but nothing else either. For 7 precursors, its temperatures of decomposition were a mean 219 K from the published ones (42% of the absolute temperature; +162 K with its sign), or 120 K (23%; +40 K) if their carbon can become graphite, against 85 K for guessing their median. Many of the published ones are only upper bounds, and one is disputed. On the old cases, which are no test of the changes, it grew the metal in 19 of the 24 that did (RPBE in 4, and rev-vdW-DF2 in 2 if every adsorbate crowds every other), and wrongly in 3 of the 11 that didn't. It was off by 78 K (16%; +58 K) in 18 lowest reported temperatures of growth, against 47 K for guessing, and by 267 K (50%; +255 K) in 8 of decomposition, or 126 K (24%; +37 K) with graphite, against 86 K. Temperatures outside 50 to 650 °C count as those ends, and without graphite 9 of the 15 precursors didn't decompose below 650 °C. Most of the processes that grew the metal burn the ligands of Ru, Rh or Ir, and none confirms the model's growth from a chloride, or of a silicide or an aluminide. The model also missed our pass mark on published processes for Co, Cu, Ni, Pt, W and four nitrides, with no silicide or aluminide among them. They were listed beforehand, but the model was then changed after runs on closely related cycles, and a few weren't calculated. In rev-vdW-DF2 it grew the metal in 13 of 15 that did (7 if every adsorbate crowds every other, and 4 in RPBE), though two of those were only a Cu precursor's own decomposition. The count stayed at 13 until more of nitrogen's steps were added, which made it 14, but that came after these results had been seen, so the gain is no test. It grew the metal in just 2 of 12 more that had been set aside as poorer tests. It grew a conducting nitride in 2 of 10 that did, and only from 450 °C. Of 28 that gave an oxide, another nitride or nothing, it wrongly grew the conductor in 11 (4 with that crowding), and nothing in 14. With O₂ or O₃ as the only co-reactant, all 12 processes of Co, Cu, Ni and W really gave oxides, but it gave the metal in 7. It was off by a mean 122 K (23% of the absolute temperature; +89 K with its sign) in 11 lowest reported temperatures of growth, most of all on the nitrides, against 79 K for guessing their median. In 11 temperatures of decomposition, many only bounds and none on Cu or Ni, it was off by 264 K (51%; +264 K), or 135 K (26%; +84 K) with graphite, against 66 K. Those figures count as 650 °C the 2 that didn't grow below that, and the 7 that didn't decompose (1 with graphite)."], "members": [{"member": "Zr(CH3)2Cp2", "note": "None up to 923 K in RPBE. With shared crowding, 398 K. The precursor's carbon has no sink in the model's main runs, so any that stays shuts the face, and limits the growth by assumption. A lack of deposition by the precursor alone, or a window's upper end, is therefore no sign that it's stable. In the other limit, if its carbon can also become graphite with no barrier, which may be too easy, the precursor alone first goes on depositing at 500 °C in rev-vdW-DF2. Only bare C atoms and chains become graphite, so any other fragments can jam the face, and delay that by over 100 K.", "rev-vdW-DF2": 373.0, "r²SCAN+rVV10": 398.0, "optB88-vdW": 423.0}, {"member": "Zr(CH3O)(MeCp)2(CH3)", "note": "None up to 923 K in RPBE. With shared crowding, 423 K. The precursor's carbon has no sink in the model's main runs, so any that stays shuts the face, and limits the growth by assumption. A lack of deposition by the precursor alone, or a window's upper end, is therefore no sign that it's stable. In the other limit, if its carbon can also become graphite with no barrier, which may be too easy, the precursor alone still stops up to 650 °C in rev-vdW-DF2. Other residues, or fragments that don't reach bare C, can still shut the face, so that is no sign of stability either.", "rev-vdW-DF2": 398.0, "r²SCAN+rVV10": 398.0, "optB88-vdW": 423.0}, {"member": "Zr(N(CH3)2)3Cp", "note": "None up to 923 K in RPBE. With shared crowding, 548 K. The precursor's carbon has no sink in the model's main runs, so any that stays shuts the face, and limits the growth by assumption. A lack of deposition by the precursor alone, or a window's upper end, is therefore no sign that it's stable. In the other limit, if its carbon can also become graphite with no barrier, which may be too easy, the precursor alone first goes on depositing at 500 °C in rev-vdW-DF2. Only bare C atoms and chains become graphite, so any other fragments can jam the face, and delay that by over 100 K.", "rev-vdW-DF2": 523.0, "r²SCAN+rVV10": 548.0, "optB88-vdW": 498.0}, {"member": "Zr(N(CH3)2)4", "note": "None up to 923 K in RPBE. With shared crowding, 373 K. Any metal from the precursor by itself grows at this compound face's rates, though it would soon cover the face, so such growth may be false. The precursor's carbon has no sink in the model's main runs, so any that stays shuts the face, and limits the growth by assumption. A lack of deposition by the precursor alone, or a window's upper end, is therefore no sign that it's stable. In the other limit, if its carbon can also become graphite with no barrier, which may be too easy, the precursor alone first goes on depositing at 225 °C in rev-vdW-DF2. Only bare C atoms and chains become graphite, so any other fragments can jam the face, and delay that by over 100 K. Near or below the simulated amounts of N*, DFT's layers rebuild the face or react, so their saturation is unsure, and a real face may go on reacting.", "rev-vdW-DF2": 348.0, "r²SCAN+rVV10": 423.0, "optB88-vdW": 348.0}, {"member": "ZrCp2Cl2", "note": "None up to 923 K in RPBE. With shared crowding, 398 K. The precursor's carbon has no sink in the model's main runs, so any that stays shuts the face, and limits the growth by assumption. A lack of deposition by the precursor alone, or a window's upper end, is therefore no sign that it's stable. In the other limit, if its carbon can also become graphite with no barrier, which may be too easy, the precursor alone first goes on depositing at 375 °C in rev-vdW-DF2. Only bare C atoms and chains become graphite, so any other fragments can jam the face, and delay that by over 100 K.", "rev-vdW-DF2": 373.0, "r²SCAN+rVV10": 398.0, "optB88-vdW": 423.0}, {"member": "ZrCpCl3", "note": "None up to 923 K in RPBE. With shared crowding, 373 K. The precursor's carbon has no sink in the model's main runs, so any that stays shuts the face, and limits the growth by assumption. A lack of deposition by the precursor alone, or a window's upper end, is therefore no sign that it's stable. In the other limit, if its carbon can also become graphite with no barrier, which may be too easy, the precursor alone first goes on depositing at 450 °C in rev-vdW-DF2. Only bare C atoms and chains become graphite, so any other fragments can jam the face, and delay that by over 100 K.", "rev-vdW-DF2": 473.0, "r²SCAN+rVV10": 498.0, "optB88-vdW": 473.0}], "agreement": {"margin": 25.0, "all methods": {"on_each_member's_sign": {"agree": 6, "disagree": 0}, "on_each_pair's_order": {"agree": 8, "disagree": 0, "too_close_to_tell": 7}}, "r²SCAN+rVV10 against rev-vdW-DF2": {"on_each_member's_sign": {"agree": 6, "disagree": 0}, "on_each_pair's_order": {"agree": 9, "disagree": 0, "too_close_to_tell": 6}, "mean_difference": 29.2, "mean_absolute_difference_as_percent_of_the_mean_size": 7.0, "mean_absolute_difference_in_changes_between_members_as_percent_of_their_mean_size": 31.2}, "optB88-vdW against rev-vdW-DF2": {"on_each_member's_sign": {"agree": 6, "disagree": 0}, "on_each_pair's_order": {"agree": 9, "disagree": 0, "too_close_to_tell": 6}, "mean_difference": 16.7, "mean_absolute_difference_as_percent_of_the_mean_size": 6.0, "mean_absolute_difference_in_changes_between_members_as_percent_of_their_mean_size": 45.8}}}, {"quantity": "the lowest temperature at which the precursor by itself goes on depositing if its carbon can also become graphite with no barrier, in K", "methods_and_checks": ["Our own mean-field simulations of thermal ALD on one face of the film, every 25 °C from 50 to 650 °C, with rate constants from plane-wave DFT: rev-vdW-DF2's structures and vibrations, and each functional's single points. Doses are 10 Pa of the precursor for 2 s and 100 Pa of each co-reactant for 10 s. optB88-vdW is close kin to rev-vdW-DF2, and RPBE has no dispersion, which can give a molecule a false barrier to landing. The model has only the film's own surface and buries free carbon only where a quantity says so, so it can miss the decomposition that ends a real window. It assumes that by-products never return, so that an uphill cycle can run, that a dose of Si or B limits itself, and that just one layer of a compound film can react in a cycle, and mixes freely. It also assumes that H and a co-reactant's own species don't crowd the precursor's, though in DFT's layers they do. Many windows rest on that, so a note gives rev-vdW-DF2's value with shared crowding where it differs. Each cycle has its own list of steps, whose choice can change a carbon-bearing precursor's growth hundreds of times, and decide whether there is any. A full layer can jam, since a step's products need their whole size in it, which can give a false lack of growth. Growth can be very sensitive to those sizes: making one residue 7% smaller cut one cycle's a hundredfold, and giving fragments that differ only in H their own sizes, in place of one, moved some onsets by over 200 K, in several functionals alike. Growth counts as the film's where it's near its composition, the precursor doesn't go on depositing with its residues, and no one foreign solid stays favoured, with over one atom a nm² of its foreign elements on the face, through all the doses (in unlimited growth, the precursor's) of the last cycle, or of most of the last ones where they swing. One usually is after some dose, so a real film may be impure. Growth doesn't count as self-limited where a longer dose of the precursor, or of a co-reactant with Al or Zn, was found to raise the deposit steeply, to several layers. All four functionals put every checked deposition from a halide, a carbonyl or RuO4 too far uphill, by about half of its enthalpy's mean size, so a lack of growth, or etching, may be false even where they agree. This model missed our pass mark against published processes (70% of each outcome right, and temperatures within 50 K, better than guessing their median and 75% in order). So did an earlier version, whose cases guided its changes. It ran at its own doses, on flat faces, and is fitted to no case, but wasn't built blind to any. Growth counted, self-limited or not, at any temperature that the paper tried, unless one foreign solid stayed favoured. The figures are rev-vdW-DF2's. Its new cases are too few for a pass. Of 6 processes that grew the metal, it grew it in 3, but all of those are just old cases with one more dose. In 6 that grew an oxide or a nitride, it grew no metal, but nothing else either. For 7 precursors, its temperatures of decomposition were a mean 219 K from the published ones (42% of the absolute temperature; +162 K with its sign), or 120 K (23%; +40 K) if their carbon can become graphite, against 85 K for guessing their median. Many of the published ones are only upper bounds, and one is disputed. On the old cases, which are no test of the changes, it grew the metal in 19 of the 24 that did (RPBE in 4, and rev-vdW-DF2 in 2 if every adsorbate crowds every other), and wrongly in 3 of the 11 that didn't. It was off by 78 K (16%; +58 K) in 18 lowest reported temperatures of growth, against 47 K for guessing, and by 267 K (50%; +255 K) in 8 of decomposition, or 126 K (24%; +37 K) with graphite, against 86 K. Temperatures outside 50 to 650 °C count as those ends, and without graphite 9 of the 15 precursors didn't decompose below 650 °C. Most of the processes that grew the metal burn the ligands of Ru, Rh or Ir, and none confirms the model's growth from a chloride, or of a silicide or an aluminide. The model also missed our pass mark on published processes for Co, Cu, Ni, Pt, W and four nitrides, with no silicide or aluminide among them. They were listed beforehand, but the model was then changed after runs on closely related cycles, and a few weren't calculated. In rev-vdW-DF2 it grew the metal in 13 of 15 that did (7 if every adsorbate crowds every other, and 4 in RPBE), though two of those were only a Cu precursor's own decomposition. The count stayed at 13 until more of nitrogen's steps were added, which made it 14, but that came after these results had been seen, so the gain is no test. It grew the metal in just 2 of 12 more that had been set aside as poorer tests. It grew a conducting nitride in 2 of 10 that did, and only from 450 °C. Of 28 that gave an oxide, another nitride or nothing, it wrongly grew the conductor in 11 (4 with that crowding), and nothing in 14. With O₂ or O₃ as the only co-reactant, all 12 processes of Co, Cu, Ni and W really gave oxides, but it gave the metal in 7. It was off by a mean 122 K (23% of the absolute temperature; +89 K with its sign) in 11 lowest reported temperatures of growth, most of all on the nitrides, against 79 K for guessing their median. In 11 temperatures of decomposition, many only bounds and none on Cu or Ni, it was off by 264 K (51%; +264 K), or 135 K (26%; +84 K) with graphite, against 66 K. Those figures count as 650 °C the 2 that didn't grow below that, and the 7 that didn't decompose (1 with graphite)."], "members": [{"member": "Zr(CH3)2Cp2", "note": "No temperature can be given in RPBE. The precursor's carbon has no sink in the model's main runs, so any that stays shuts the face, and limits the growth by assumption. A lack of deposition by the precursor alone, or a window's upper end, is therefore no sign that it's stable. In the other limit, if its carbon can also become graphite with no barrier, which may be too easy, the precursor alone first goes on depositing at 500 °C in rev-vdW-DF2. Only bare C atoms and chains become graphite, so any other fragments can jam the face, and delay that by over 100 K.", "rev-vdW-DF2": 773.0, "r²SCAN+rVV10": 823.0, "optB88-vdW": 748.0}, {"member": "Zr(CH3O)(MeCp)2(CH3)", "note": "No temperature can be given in rev-vdW-DF2, r²SCAN+rVV10, optB88-vdW and RPBE. The precursor's carbon has no sink in the model's main runs, so any that stays shuts the face, and limits the growth by assumption. A lack of deposition by the precursor alone, or a window's upper end, is therefore no sign that it's stable. In the other limit, if its carbon can also become graphite with no barrier, which may be too easy, the precursor alone still stops up to 650 °C in rev-vdW-DF2. Other residues, or fragments that don't reach bare C, can still shut the face, so that is no sign of stability either."}, {"member": "Zr(N(CH3)2)3Cp", "note": "No temperature can be given in RPBE. The precursor's carbon has no sink in the model's main runs, so any that stays shuts the face, and limits the growth by assumption. A lack of deposition by the precursor alone, or a window's upper end, is therefore no sign that it's stable. In the other limit, if its carbon can also become graphite with no barrier, which may be too easy, the precursor alone first goes on depositing at 500 °C in rev-vdW-DF2. Only bare C atoms and chains become graphite, so any other fragments can jam the face, and delay that by over 100 K.", "rev-vdW-DF2": 773.0, "r²SCAN+rVV10": 823.0, "optB88-vdW": 748.0}, {"member": "Zr(N(CH3)2)4", "note": "No temperature can be given in RPBE. Any metal from the precursor by itself grows at this compound face's rates, though it would soon cover the face, so such growth may be false. The precursor's carbon has no sink in the model's main runs, so any that stays shuts the face, and limits the growth by assumption. A lack of deposition by the precursor alone, or a window's upper end, is therefore no sign that it's stable. In the other limit, if its carbon can also become graphite with no barrier, which may be too easy, the precursor alone first goes on depositing at 225 °C in rev-vdW-DF2. Only bare C atoms and chains become graphite, so any other fragments can jam the face, and delay that by over 100 K. Near or below the simulated amounts of N*, DFT's layers rebuild the face or react, so their saturation is unsure, and a real face may go on reacting.", "rev-vdW-DF2": 498.0, "r²SCAN+rVV10": 573.0, "optB88-vdW": 498.0}, {"member": "ZrCp2Cl2", "note": "No temperature can be given in RPBE. The precursor's carbon has no sink in the model's main runs, so any that stays shuts the face, and limits the growth by assumption. A lack of deposition by the precursor alone, or a window's upper end, is therefore no sign that it's stable. In the other limit, if its carbon can also become graphite with no barrier, which may be too easy, the precursor alone first goes on depositing at 375 °C in rev-vdW-DF2. Only bare C atoms and chains become graphite, so any other fragments can jam the face, and delay that by over 100 K.", "rev-vdW-DF2": 648.0, "r²SCAN+rVV10": 698.0, "optB88-vdW": 723.0}, {"member": "ZrCpCl3", "note": "No temperature can be given in RPBE. The precursor's carbon has no sink in the model's main runs, so any that stays shuts the face, and limits the growth by assumption. A lack of deposition by the precursor alone, or a window's upper end, is therefore no sign that it's stable. In the other limit, if its carbon can also become graphite with no barrier, which may be too easy, the precursor alone first goes on depositing at 450 °C in rev-vdW-DF2. Only bare C atoms and chains become graphite, so any other fragments can jam the face, and delay that by over 100 K.", "rev-vdW-DF2": 723.0, "r²SCAN+rVV10": 748.0, "optB88-vdW": 723.0}], "agreement": {"margin": 25.0, "all methods": {"on_each_member's_sign": {"agree": 5, "disagree": 0}, "on_each_pair's_order": {"agree": 4, "disagree": 0, "too_close_to_tell": 6}}, "r²SCAN+rVV10 against rev-vdW-DF2": {"on_each_member's_sign": {"agree": 5, "disagree": 0}, "on_each_pair's_order": {"agree": 9, "disagree": 0, "too_close_to_tell": 1}, "mean_difference": 50.0, "mean_absolute_difference_as_percent_of_the_mean_size": 7.3, "mean_absolute_difference_in_changes_between_members_as_percent_of_their_mean_size": 14.8}, "optB88-vdW against rev-vdW-DF2": {"on_each_member's_sign": {"agree": 5, "disagree": 0}, "on_each_pair's_order": {"agree": 4, "disagree": 0, "too_close_to_tell": 6}, "mean_difference": 5.0, "mean_absolute_difference_as_percent_of_the_mean_size": 3.7, "mean_absolute_difference_in_changes_between_members_as_percent_of_their_mean_size": 33.3}}}, {"quantity": "the width of the film's window of self-limited growth up to 400 °C, in K (25 for each temperature in it)", "methods_and_checks": ["Our own mean-field simulations of thermal ALD on one face of the film, every 25 °C from 50 to 650 °C, with rate constants from plane-wave DFT: rev-vdW-DF2's structures and vibrations, and each functional's single points. Doses are 10 Pa of the precursor for 2 s and 100 Pa of each co-reactant for 10 s. optB88-vdW is close kin to rev-vdW-DF2, and RPBE has no dispersion, which can give a molecule a false barrier to landing. The model has only the film's own surface and buries free carbon only where a quantity says so, so it can miss the decomposition that ends a real window. It assumes that by-products never return, so that an uphill cycle can run, that a dose of Si or B limits itself, and that just one layer of a compound film can react in a cycle, and mixes freely. It also assumes that H and a co-reactant's own species don't crowd the precursor's, though in DFT's layers they do. Many windows rest on that, so a note gives rev-vdW-DF2's value with shared crowding where it differs. Each cycle has its own list of steps, whose choice can change a carbon-bearing precursor's growth hundreds of times, and decide whether there is any. A full layer can jam, since a step's products need their whole size in it, which can give a false lack of growth. Growth can be very sensitive to those sizes: making one residue 7% smaller cut one cycle's a hundredfold, and giving fragments that differ only in H their own sizes, in place of one, moved some onsets by over 200 K, in several functionals alike. Growth counts as the film's where it's near its composition, the precursor doesn't go on depositing with its residues, and no one foreign solid stays favoured, with over one atom a nm² of its foreign elements on the face, through all the doses (in unlimited growth, the precursor's) of the last cycle, or of most of the last ones where they swing. One usually is after some dose, so a real film may be impure. Growth doesn't count as self-limited where a longer dose of the precursor, or of a co-reactant with Al or Zn, was found to raise the deposit steeply, to several layers. All four functionals put every checked deposition from a halide, a carbonyl or RuO4 too far uphill, by about half of its enthalpy's mean size, so a lack of growth, or etching, may be false even where they agree. This model missed our pass mark against published processes (70% of each outcome right, and temperatures within 50 K, better than guessing their median and 75% in order). So did an earlier version, whose cases guided its changes. It ran at its own doses, on flat faces, and is fitted to no case, but wasn't built blind to any. Growth counted, self-limited or not, at any temperature that the paper tried, unless one foreign solid stayed favoured. The figures are rev-vdW-DF2's. Its new cases are too few for a pass. Of 6 processes that grew the metal, it grew it in 3, but all of those are just old cases with one more dose. In 6 that grew an oxide or a nitride, it grew no metal, but nothing else either. For 7 precursors, its temperatures of decomposition were a mean 219 K from the published ones (42% of the absolute temperature; +162 K with its sign), or 120 K (23%; +40 K) if their carbon can become graphite, against 85 K for guessing their median. Many of the published ones are only upper bounds, and one is disputed. On the old cases, which are no test of the changes, it grew the metal in 19 of the 24 that did (RPBE in 4, and rev-vdW-DF2 in 2 if every adsorbate crowds every other), and wrongly in 3 of the 11 that didn't. It was off by 78 K (16%; +58 K) in 18 lowest reported temperatures of growth, against 47 K for guessing, and by 267 K (50%; +255 K) in 8 of decomposition, or 126 K (24%; +37 K) with graphite, against 86 K. Temperatures outside 50 to 650 °C count as those ends, and without graphite 9 of the 15 precursors didn't decompose below 650 °C. Most of the processes that grew the metal burn the ligands of Ru, Rh or Ir, and none confirms the model's growth from a chloride, or of a silicide or an aluminide. The model also missed our pass mark on published processes for Co, Cu, Ni, Pt, W and four nitrides, with no silicide or aluminide among them. They were listed beforehand, but the model was then changed after runs on closely related cycles, and a few weren't calculated. In rev-vdW-DF2 it grew the metal in 13 of 15 that did (7 if every adsorbate crowds every other, and 4 in RPBE), though two of those were only a Cu precursor's own decomposition. The count stayed at 13 until more of nitrogen's steps were added, which made it 14, but that came after these results had been seen, so the gain is no test. It grew the metal in just 2 of 12 more that had been set aside as poorer tests. It grew a conducting nitride in 2 of 10 that did, and only from 450 °C. Of 28 that gave an oxide, another nitride or nothing, it wrongly grew the conductor in 11 (4 with that crowding), and nothing in 14. With O₂ or O₃ as the only co-reactant, all 12 processes of Co, Cu, Ni and W really gave oxides, but it gave the metal in 7. It was off by a mean 122 K (23% of the absolute temperature; +89 K with its sign) in 11 lowest reported temperatures of growth, most of all on the nitrides, against 79 K for guessing their median. In 11 temperatures of decomposition, many only bounds and none on Cu or Ni, it was off by 264 K (51%; +264 K), or 135 K (26%; +84 K) with graphite, against 66 K. Those figures count as 650 °C the 2 that didn't grow below that, and the 7 that didn't decompose (1 with graphite)."], "members": [{"member": "Zr(CH3)2Cp2", "note": "The precursor's carbon has no sink in the model's main runs, so any that stays shuts the face, and limits the growth by assumption. A lack of deposition by the precursor alone, or a window's upper end, is therefore no sign that it's stable. In the other limit, if its carbon can also become graphite with no barrier, which may be too easy, the precursor alone first goes on depositing at 500 °C in rev-vdW-DF2. Only bare C atoms and chains become graphite, so any other fragments can jam the face, and delay that by over 100 K. In rev-vdW-DF2 at 350 to 400 °C a dose converts or removes nearly all of the main solid in the one layer within reach, so with a deeper reach it might go on. Near or below the simulated amounts of I*, DFT's layers rebuild the face or react, so their saturation is unsure, and a real face may go on reacting.", "rev-vdW-DF2": 0.0, "r²SCAN+rVV10": 0.0, "optB88-vdW": 0.0, "RPBE": 0.0}, {"member": "Zr(CH3O)(MeCp)2(CH3)", "note": "The precursor's carbon has no sink in the model's main runs, so any that stays shuts the face, and limits the growth by assumption. A lack of deposition by the precursor alone, or a window's upper end, is therefore no sign that it's stable. In the other limit, if its carbon can also become graphite with no barrier, which may be too easy, the precursor alone still stops up to 650 °C in rev-vdW-DF2. Other residues, or fragments that don't reach bare C, can still shut the face, so that is no sign of stability either. In rev-vdW-DF2 at 350 to 400 °C a dose converts or removes nearly all of the main solid in the one layer within reach, so with a deeper reach it might go on. Near or below the simulated amounts of I*, DFT's layers rebuild the face or react, so their saturation is unsure, and a real face may go on reacting.", "rev-vdW-DF2": 0.0, "r²SCAN+rVV10": 0.0, "optB88-vdW": 0.0, "RPBE": 0.0}, {"member": "Zr(N(CH3)2)3Cp", "note": "The precursor's carbon has no sink in the model's main runs, so any that stays shuts the face, and limits the growth by assumption. A lack of deposition by the precursor alone, or a window's upper end, is therefore no sign that it's stable. In the other limit, if its carbon can also become graphite with no barrier, which may be too easy, the precursor alone first goes on depositing at 500 °C in rev-vdW-DF2. Only bare C atoms and chains become graphite, so any other fragments can jam the face, and delay that by over 100 K. In rev-vdW-DF2 at 350 to 400 °C a dose converts or removes nearly all of the main solid in the one layer within reach, so with a deeper reach it might go on. Near or below the simulated amounts of I*, DFT's layers rebuild the face or react, so their saturation is unsure, and a real face may go on reacting.", "rev-vdW-DF2": 0.0, "r²SCAN+rVV10": 0.0, "optB88-vdW": 0.0, "RPBE": 0.0}, {"member": "Zr(N(CH3)2)4", "note": "Any metal from the precursor by itself grows at this compound face's rates, though it would soon cover the face, so such growth may be false. The precursor's carbon has no sink in the model's main runs, so any that stays shuts the face, and limits the growth by assumption. A lack of deposition by the precursor alone, or a window's upper end, is therefore no sign that it's stable. In the other limit, if its carbon can also become graphite with no barrier, which may be too easy, the precursor alone first goes on depositing at 225 °C in rev-vdW-DF2. Only bare C atoms and chains become graphite, so any other fragments can jam the face, and delay that by over 100 K. No calculated solid limits how fast AlHI2 can leave, so that volatility is assumed. Up to 400 °C the film is etched as ZrI4 in only some functionals (350 to 400 °C in rev-vdW-DF2; 225 to 250 and 350 to 400 °C in optB88-vdW; 250 to 400 °C in RPBE), so that may be their error. In rev-vdW-DF2 at 350 to 400 °C a dose converts or removes nearly all of the main solid in the one layer within reach, so with a deeper reach it might go on. Near or below the simulated amounts of I* and N*, DFT's layers rebuild the face or react, so their saturation is unsure, and a real face may go on reacting.", "rev-vdW-DF2": 0.0, "r²SCAN+rVV10": 0.0, "optB88-vdW": 0.0, "RPBE": 0.0}, {"member": "ZrBr4", "note": "In rev-vdW-DF2 at 350 to 400 °C a dose converts or removes nearly all of the main solid in the one layer within reach, so with a deeper reach it might go on. Near or below the simulated amounts of I*, DFT's layers rebuild the face or react, so their saturation is unsure, and a real face may go on reacting.", "rev-vdW-DF2": 0.0, "r²SCAN+rVV10": 0.0, "optB88-vdW": 0.0, "RPBE": 0.0}, {"member": "ZrCl4", "note": "In rev-vdW-DF2 at 350 to 400 °C a dose converts or removes nearly all of the main solid in the one layer within reach, so with a deeper reach it might go on. Near or below the simulated amounts of I*, DFT's layers rebuild the face or react, so their saturation is unsure, and a real face may go on reacting.", "rev-vdW-DF2": 0.0, "r²SCAN+rVV10": 0.0, "optB88-vdW": 0.0, "RPBE": 0.0}, {"member": "ZrCp2Cl2", "note": "The precursor's carbon has no sink in the model's main runs, so any that stays shuts the face, and limits the growth by assumption. A lack of deposition by the precursor alone, or a window's upper end, is therefore no sign that it's stable. In the other limit, if its carbon can also become graphite with no barrier, which may be too easy, the precursor alone first goes on depositing at 375 °C in rev-vdW-DF2. Only bare C atoms and chains become graphite, so any other fragments can jam the face, and delay that by over 100 K. In rev-vdW-DF2 at 350 to 400 °C a dose converts or removes nearly all of the main solid in the one layer within reach, so with a deeper reach it might go on. Near or below the simulated amounts of I*, DFT's layers rebuild the face or react, so their saturation is unsure, and a real face may go on reacting.", "rev-vdW-DF2": 0.0, "r²SCAN+rVV10": 0.0, "optB88-vdW": 0.0, "RPBE": 0.0}, {"member": "ZrCpCl3", "note": "The precursor's carbon has no sink in the model's main runs, so any that stays shuts the face, and limits the growth by assumption. A lack of deposition by the precursor alone, or a window's upper end, is therefore no sign that it's stable. In the other limit, if its carbon can also become graphite with no barrier, which may be too easy, the precursor alone first goes on depositing at 450 °C in rev-vdW-DF2. Only bare C atoms and chains become graphite, so any other fragments can jam the face, and delay that by over 100 K. In rev-vdW-DF2 at 350 to 400 °C a dose converts or removes nearly all of the main solid in the one layer within reach, so with a deeper reach it might go on. Near or below the simulated amounts of I*, DFT's layers rebuild the face or react, so their saturation is unsure, and a real face may go on reacting.", "rev-vdW-DF2": 0.0, "r²SCAN+rVV10": 0.0, "optB88-vdW": 0.0, "RPBE": 0.0}, {"member": "ZrF4", "note": "AlF or AlF3 or AlFI2 or ZrF3 leaves as fast as its vapour pressure in the model allows at 400 °C in rev-vdW-DF2; 175 and 450 to 575 °C in r²SCAN+rVV10; 175 to 200 and 450 to 475 °C in optB88-vdW. That rate is an upper bound, and the pressure can be several powers of ten off, so any etching, onset or end of growth there is unsure. In rev-vdW-DF2 ZrF4's dose is over 10,000 times its vapour pressure at 50 to 225 °C, so it would probably just condense there. The model doesn't let it, so any growth there may be false. In rev-vdW-DF2 at 350 to 400 °C a dose converts or removes nearly all of the main solid in the one layer within reach, so with a deeper reach it might go on. Near or below the simulated amounts of I*, DFT's layers rebuild the face or react, so their saturation is unsure, and a real face may go on reacting.", "rev-vdW-DF2": 0.0, "r²SCAN+rVV10": 0.0, "optB88-vdW": 0.0, "RPBE": 0.0}, {"member": "ZrI4", "note": "In rev-vdW-DF2 at 300 to 400 °C a dose converts or removes nearly all of the main solid in the one layer within reach, so with a deeper reach it might go on. Near or below the simulated amounts of I*, DFT's layers rebuild the face or react, so their saturation is unsure, and a real face may go on reacting.", "rev-vdW-DF2": 0.0, "r²SCAN+rVV10": 0.0, "optB88-vdW": 0.0, "RPBE": 0.0}], "agreement": {"margin": 25.0, "all methods but RPBE": {"on_each_member's_sign": {"agree": 0, "disagree": 0, "too_close_to_tell": 10}, "on_each_pair's_order": {"agree": 0, "disagree": 0, "too_close_to_tell": 45}}, "all methods": {"on_each_member's_sign": {"agree": 0, "disagree": 0, "too_close_to_tell": 10}, "on_each_pair's_order": {"agree": 0, "disagree": 0, "too_close_to_tell": 45}}, "r²SCAN+rVV10 against rev-vdW-DF2": {"on_each_member's_sign": {"agree": 0, "disagree": 0, "too_close_to_tell": 10}, "on_each_pair's_order": {"agree": 0, "disagree": 0, "too_close_to_tell": 45}, "mean_difference": 0.0, "mean_absolute_difference_as_percent_of_the_mean_size": null, "mean_absolute_difference_in_changes_between_members_as_percent_of_their_mean_size": null}, "optB88-vdW against rev-vdW-DF2": {"on_each_member's_sign": {"agree": 0, "disagree": 0, "too_close_to_tell": 10}, "on_each_pair's_order": {"agree": 0, "disagree": 0, "too_close_to_tell": 45}, "mean_difference": 0.0, "mean_absolute_difference_as_percent_of_the_mean_size": null, "mean_absolute_difference_in_changes_between_members_as_percent_of_their_mean_size": null}, "RPBE against rev-vdW-DF2": {"on_each_member's_sign": {"agree": 0, "disagree": 0, "too_close_to_tell": 10}, "on_each_pair's_order": {"agree": 0, "disagree": 0, "too_close_to_tell": 45}, "mean_difference": 0.0, "mean_absolute_difference_as_percent_of_the_mean_size": null, "mean_absolute_difference_in_changes_between_members_as_percent_of_their_mean_size": null}}}]}